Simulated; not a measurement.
{"formula": "Al(OH)2At·2H2O", "space_group": "C2/c", "property": "Bader charges", "method": {"name": "r²SCAN+rVV10, with Bader's analysis of the density", "program": "our DFT code", "known_error": "In our tests on over 100 crystals, our DFT code's and VASP's mean charges of an element differed by 0.01 e in the median, and by about 0.3 e at most, in perchlorates, where our DFT code's match a calculation with all the electrons."}, "notes": ["Sites are numbered by element in the order of the structure's list, and are given only where an element's atoms differ by 0.05 e or more.", "A Bader charge is not an oxidation state: in a salt it's usually smaller, and in an alloy it also counts how the atoms share the space.", "Our own script averages the atoms' charges, and gives any maximum of the density on a bond between two like atoms of a non-metal or metalloid to those atoms.", "The values leave out spin–orbit coupling.", "The remaining notes are on the crystal's structure and ground state.", "Nearly all the compounds of At from which the hull is built are copies of like elements' compounds, so a missing competing phase is likelier than usual.", "Spin–orbit coupling, left out unless a result names it, is strong in At. In our r²SCAN tests it raised four astatides' formation energies by 0.2 eV per At atom, lowered KAtF₄'s by as much, and narrowed the astatides' gaps by up to 0.9 eV.", "The gap in r²SCAN+rVV10 is typically 20 to 30% too narrow, by our tests.", "With spin–orbit coupling a gap in r²SCAN+rVV10 is usually too narrow, so it needn't be nearer the real one than the gap without."], "values": {"mean_charges_e": {"Al": 2.61, "O": -1.39, "H": 0.6, "At": -0.64}, "charges_of_unlike_sites_e": {"O1": -1.49, "O2": -1.3}, "mean_basin_volumes_Å3": {"Al": 3.2, "O": 16.8, "H": 2.6, "At": 60.4}}, "structure": {"cell": {"a": 9.721, "b": 13.589, "c": 5.179, "beta": 121.34}, "sites": [["Al", "4e", 0, 0.0484, 0.25], ["O", "8f", 0.119, 0.0392, 0.6668], ["O", "8f", 0.1364, 0.1588, 0.2749], ["H", "8f", 0.0894, 0.2109, 0.1211], ["H", "8f", 0.2182, 0.0719, 0.8081], ["H", "8f", 0.2412, 0.1443, 0.3007], ["At", "4e", 0, 0.6439, 0.25]], "relaxed_in": "r²SCAN+rVV10", "starting_structure": "a guess, made by putting other elements into another crystal's structure, with its cell estimated from like compounds, by learned potentials and a fit to DFT's volumes"}, "ground_state": {"method": "r²SCAN+rVV10", "program": "our DFT code", "energy_above_hull_meV_per_atom": 0, "magnetic_order": "none"}, "run_times": {"this_property": ["Our DFT code, r²SCAN+rVV10 single point with Bader charges (24 atoms, 135 k-points): 16 s on 16 vCPUs (Intel Xeon)."]}}